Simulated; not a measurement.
{"formula": "Sc5Ga2As2", "space_group": "Cmce", "property": "magnetic ground state among collinear orders", "method": {"name": "r²SCAN", "program": "dft", "known_error": "On metals with no moment on V to Ni or in an f shell in our tests, it told rightly whether a magnet has a net moment or is an antiferromagnet in 4 of 7, gave moments to 7 of 18 that have no magnetic order, and made weak magnets' moments several times too large. Its competing phases and elements may have used any of our builds. Put on one zero, their energies agreed within 0.13 meV per atom in nine of ten, but about one magnetic run in fifty ended in another state."}, "notes": ["The moments are spins alone, and a site's is that within a sphere whose radius is about 0.4 of its atom's shortest bond.", "A label such as Sc1 counts that element's sites, in the structure's order.", "The polarisation is averaged over about 0.1 eV."], "caution": "Some of these results are doubtful; see the notes after them.", "structure": {"cell": {"a": 13.852, "b": 7.206, "c": 7.217}, "sites": [["Sc", "4a", 0, 0, 0], ["Sc", "16g", 0.1376, 0.1698, 0.3346], ["Ga", "8f", 0, 0.1264, 0.6259], ["As", "8d", 0.202, 0, 0]], "relaxed_in": "r²SCAN", "starting_structure": "a guess, made by putting other elements into another crystal's structure, and relaxing or resizing it with learned potentials"}, "values": {"magnetic_order": "ferromagnetic", "kind_of_order_is_decided_in_this_method": false, "net_moment_μB_per_formula_unit": 0.88, "magnetisation_T": 0.057, "site_moments_μB": {"Sc1": 0.1, "Sc2": 0.11}, "spin_polarisation_at_fermi_level_percent": 50, "list_of_orders": [{"order": "parallel spins", "energy_meV_per_magnetic_atom": 0}, {"order": "no moments", "energy_meV_per_magnetic_atom": 3.0}]}, "ground_state": {"method": "r²SCAN", "program": "dft", "energy_above_hull_meV_per_atom": 0}, "notes_on_the_results": {"notes": ["By their coarse meshes of k-points, the list's energies can be several meV off.", "The magnetic order is undecided, since the lowest states are too close to rank with confidence. One of them has no moments, and the values are for another. DFT often gives a metal weak moments that the real one lacks, so this one's may not be real.", "This is the lowest state found from eight collinear starts. The list's distances and energies, per Sc, are from rougher runs with fewer k-points, on the structure relaxed from parallel spins. With the full k-points, and relaxed only where that promised a gain, the best other state lies 2.6 meV per Sc higher.", "It isn't a half-metal: the minority spin has a gap of 0.40 eV, but the Fermi level lies 0.06 eV above it."]}}